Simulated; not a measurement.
{"kind": "a ferroelectric domain wall in a random alloy", "material": "Al₀.₇₅₀La₀.₂₅₀N", "phase": "wurtzite (P6₃mc), whose non-polar parent has flat hexagonal layers. That phase is assumed, and needn't be the stable one, nor switch in practice", "condition": "on its own relaxed lattice", "wall": "180° wall on (11-20), the armchair inversion boundary", "method": "Plane-wave PAW DFT at 0 K, with no applied field and no zero-point energy, in the DFT code, whose builds are named with the runs below. The main method is r²SCAN+rVV10, on whose forces the structures were relaxed. The periodic cell has 240 sites and two walls, and is 25 Å long. The learned potential PET-MAD proposed some starts and steps.", "no_result": "On relaxing in r²SCAN+rVV10, even a single domain didn't stay polar throughout. In its two polarities, 0 and 1 of its 60 rows went nearly halfway to reversing, or further.", "run_times": ["r²SCAN+rVV10 relaxation of the unit cell, with starts or steps proposed by the learned potential PET-MAD, and its Berry phases (4 atoms): 26 s on 8 vCPUs (AMD EPYC).", "r²SCAN+rVV10 relaxations and elastic bands of a clean wall in the DFT code, with starts or steps proposed by the learned potential PET-MAD (60 atoms): 322 s on 8 vCPUs (AMD EPYC).", "r²SCAN+rVV10 single points, with a search for lower electronic states (60 atoms): 61 s on 8 vCPUs (AMD EPYC).", "r²SCAN+rVV10 relaxations of the alloy's two single domains, in the DFT code, with starts or steps proposed by the learned potential PET-MAD (240 atoms): 2,901 s on 16 vCPUs (Intel Xeon)."]}